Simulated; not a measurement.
{"formula": "BiCmO2Cl2", "space_group": "P4mm", "property": "effective masses", "method": {"name": "r²SCAN without spin–orbit coupling or phonons, as the bare bands' conductivity masses, averaged over each edge's carriers at 300 K", "program": "The DFT code and BoltzTraP2 26.3.1"}, "notes": ["A carrier's mass is the harmonic mean over directions.", "The distance to the next band is the least at one k-point, among the states within 0.1 eV of the edge.", "The moments are held in their order, which a real crystal may have lost at 300 K. Another order, even of nearly the same energy, can halve or double a heavy mass.", "In reality an actinide's 5f bands are much changed by spin–orbit coupling and by correlation, which are left out, so the figures for any edge that is made of them are only a rough guide.", "The remaining notes are on the crystal's structure and ground state.", "Nearly all the compounds of Cm from which the hull is built are copies of like elements' compounds, so a missing competing phase is likelier than usual.", "With spin–orbit coupling a gap in r²SCAN is usually too narrow, so it needn't be nearer the real one than the gap without.", "r²SCAN can choose the wrong magnetic order, or give one to a crystal that really has none."], "caution": "Some of these results are doubtful; see the notes after them.", "values": {"electron_mass_mₑ": 0.34, "electron_masses_by_direction_mₑ": {"in the ab plane": 0.32, "along c": 0.36}, "electron_density_of_states_mass_mₑ": 0.33, "effective_density_of_conduction_states_at_300_K_per_cm3": 4.7e+18, "distance_to_the_next_conduction_band_of_its_spin_eV": 1.23, "hole_mass_mₑ": 3.5, "hole_masses_by_direction_mₑ": {"in the ab plane": 2.5, "along c": 29}, "hole_density_of_states_mass_mₑ": 9.1, "effective_density_of_valence_states_at_300_K_per_cm3": 6.8e+20, "distance_to_the_next_valence_band_of_its_spin_eV": 0.0}, "structure": {"cell": {"a": 3.941, "c": 7.105}, "sites": [["Bi", "1a", 0, 0, 0], ["Cm", "1b", 0.5, 0.5, 0.3472], ["O", "2c", 0.5, 0, 0.1647], ["Cl", "1a", 0, 0, 0.5091], ["Cl", "1b", 0.5, 0.5, 0.7829]], "relaxed_in": "r²SCAN", "starting_structure": "a guess, made by putting other elements into another crystal's structure, with its cell estimated from like compounds, by learned potentials and a fit to DFT's volumes"}, "ground_state": {"method": "r²SCAN", "program": "dft", "energy_above_hull_meV_per_atom": 0, "magnetic_order": "antiferromagnetic"}, "notes_on_the_results": {"notes": ["The magnetic cell is twice as large as the crystal's primitive cell. That folds the bands, so the next band can be the same one, brought from another wavevector.", "The remaining notes are on the crystal's structure and ground state.", "Without spin–orbit coupling, a wide gap in r²SCAN of an oxide of Bi is typically within about 10% of the measured edge of absorption."], "on_the_method": {"known_error": "We have no test on magnets or on bands as narrow as its holes', whose masses depend strongly on the functional, and whose real carriers often hop as small polarons."}}, "run_times": {"this_property": ["r²SCAN single point with band energies, 6 runs (12 atoms, 200 k-points, spin-polarised): from 33 s (bands at 24 k-points) to 1.9 min (bands at 320 k-points) on 16 vCPUs (Intel Xeon), summing to 6.5 min.", "r²SCAN single point with band energies (12 atoms, 200 k-points, bands at 1 k-point, spin-polarised): 1.8 min on 4 vCPUs (Intel Xeon).", "BoltzTraP2, band interpolation and Boltzmann transport (12 atoms, 10 bands, 388 irreducible k-points): 14 s on 4 vCPUs (Intel Xeon).", "Together these used 1.9 vCPU-hours."]}}